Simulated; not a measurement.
{"material": "F-43m TiNiSn(100) on C2/m Al₂O₃(100)", "family": "junctions of semiconductors and insulators", "design": {"substrate": "Al2O3 C2/m", "film": "TiNiSn", "fit": 1}, "method": "One abrupt interface between two stoichiometric slabs in vacuum, at 0 K, with the film strained to the substrate. Indices are on the axes of each space group's standard setting. Each crystal was relaxed beforehand in r²SCAN+rVV10 in VASP. The learned potential PET-MAD ranked its faces and endings, and with D3 chose the arrangement, and but for magnetic metals and some other magnets set the film's thinning and inner displacements and each slab's far face, which DFT holds as they are. r²SCAN+rVV10 in our DFT code (PAW, 480 eV, dipole correction) relaxed up to 6 Å on each side of the interface, and the same atoms of each slab alone, for up to three pairs of endings. The values are those of the pair with the highest work of separation less the cost of its two cuts, which is the potential's less what the bare slabs gain in DFT. Band edges are those of the unstrained bulk crystals in HSE06, plus any spin–orbit shift from r²SCAN in VASP, lined up by the atoms' potentials in each slab's middle, and followed to the interface along any field there.", "check_against_measurements": {"summary": "The valence offsets were compared with published measurements on 103 pairs, whatever face was measured, and the conduction offsets on 40, many of them derived from measured gaps. They were 0.91 and 0.93 eV off (root mean square). Half of the valence offsets were within 0.38 eV, but 19 missed by over 1 eV, and the worst by 3.9 eV. Sorted afterwards, those with a face that is said to be made neutral by a partly filled plane, or with a warning of a field, did no better than predicting no change, and those with a gap of over 6 eV were about 1.2 eV off. The work and the dipole are unchecked. About a fifth of the library was added after this comparison: most of its magnets, ordered alloys and semimetals, every crystal of over 24 atoms, and those with Pr, Nd or a noble gas.", "properties": {"valence offset": {"bar": "missed, with a mean error in a change of 0.92 eV, against a bar of 0.35 and 1.76 for predicting no change", "least_change_taken_as_resolved": "0.95 eV"}, "conduction offset": {"bar": "missed, with a mean error in a change of 0.70 eV, against a bar of 0.35 and 1.42 for predicting no change", "least_change_taken_as_resolved": "0.95 eV"}}}, "known_limit": "Our DFT code often warns that a k-mesh, which is shifted off Γ, lacks the crystal's symmetry. For 107 bulk crystals with that warning, the HSE06 gaps were within 0.1 eV of VASP's. Its effect on the slabs is untested.", "warnings": ["Nothing tests how far the two crystals would react in time, or whether this interface could be grown. Other faces, endings or oxygen contents can give very different values."], "caution": "Some of these results are doubtful; see the notes after them.", "substrate": {"formula": "Al2O3", "space_group": "C2/m", "lattice_lengths_A": [11.754, 2.903, 5.61], "face": "(100)", "cells_in_the_ending": 1, "outer_planes_before_relaxing": "AlO₂, Al at 0.9 Å, O₂ at 2.0 Å", "on_the_relaxed_bare_face": "each element's outermost atom lies at a depth of 0.0 Å for O and 0.3 Å for Al", "hse06_gap_eV": 6.64, "r2scan_rvv10_gap_without_spin_orbit_coupling_eV": 5.57, "spin_orbit_coupling_included": false, "bare_ionisation_energy_eV": 7.94, "bare_electron_affinity_eV": 1.3}, "film": {"formula": "TiNiSn", "space_group": "F-43m", "lattice_lengths_A": [5.893, 5.893, 5.893], "face": "(100)", "cells_in_the_ending": 2, "outer_planes_before_relaxing": "Ni, Ti₂Sn₂ at 1.5 Å, Ni₂ at 2.9 Å", "on_the_relaxed_bare_face": "each element's outermost atom lies at a depth of 0.0 Å for Ni, 1.2 Å for Sn and 1.4 Å for Ti", "note": "The lattice lengths are the unstrained crystal's, and the bare levels the strained film's.", "hse06_gap_eV": 0.6, "r2scan_rvv10_gap_without_spin_orbit_coupling_eV": 0.54, "spin_orbit_coupling_included": true, "bare_ionisation_energy_eV": 4.47, "bare_electron_affinity_eV": 3.88}, "fit": "2 cells of TiNiSn(100) on 2 of Al₂O₃(100), with [001] along [001], in 32.6 Å² and 128 atoms; the film is strained by −1.5% and −4.8% in the plane and +2.2% along its normal", "values": {"valence_offset_eV": 3.97, "conduction_offset_eV": -2.07, "work_of_separation_J_per_m2": 0.78, "shortest_distance_across_A": 1.97, "interface_dipole_eV": 0.51, "alignment": "straddling (type I), with the lower conduction edge in TiNiSn and the higher valence edge in TiNiSn"}, "standard_errors": {}, "definitions": {"valence_offset_eV": "The film's valence edge less the substrate's.", "conduction_offset_eV": "The film's conduction edge less the substrate's.", "work_of_separation_J_per_m2": "The energy to part the interface into two relaxed slabs, with the film still strained.", "shortest_distance_across_A": "The shortest distance between an atom of the substrate and one of the film.", "interface_dipole_eV": "How far joining raises the film's levels against the substrate's, from where a common vacuum level puts them."}, "search": ["the learned potential PET-MAD, with D3's dispersion, relaxed 32 placings, and has a work of separation of 0.84 J/m² for this one", "Al₂O₃ ends, before relaxing and in one cell of its face, in AlO₂, Al at 0.9 Å, O₂ at 2.0 Å", "TiNiSn(100) is made neutral by a partly filled outer plane, and ends, before relaxing and in 2 cells of its face, in Ni, Ti₂Sn₂ at 1.5 Å, Ni₂ at 2.9 Å"], "other_endings": [], "bonding": "shortest distance across 1.97 Å (Ni–O, the film's atom first); contacts within 1.17 times their covalent radii and 0.7 Å of both atoms' shortest: Ni–O 3.1 per nm² at 1.97 Å", "structure": {"cell_A": [[0.0, 5.61, 0.0], [-5.806, 0.0, 0.0], [0.0, 0.0, 60.48]], "symbols": "O O Al Al O O Al Al O O O O Al Al O O Al Al O O O O Al Al O O Al Al O O O O Al Al O O Al Al O O O O Al Al O O Al Al O O O O Al Al O O Al Al O O O O Al Al O O Al Al O O O O Al Al O O Al Al O O Ni Ti Sn Ti Sn Ni Ni Ti Sn Ti Sn Ni Ni Ti Sn Ti Sn Ni Ni Ti Sn Ti Sn Ni Ni Ti Sn Ti Sn Ni Ni Ti Sn Ti Sn Ni Ni Ti Sn Ti Sn Ni Ni Ti Sn Ti Sn Ni", "substrate_atoms": 80, "positions_from_the_learned_potential_A": [[-1.45, 1.14, 6.86], [-1.45, 4.31, 6.88], [-2.9, 5.53, 7.12], [-1.45, 2.72, 7.7], [-2.9, 2.7, 8.71], [-2.9, 5.56, 8.94], [-1.45, 5.52, 9.9], [-2.9, 2.8, 10.59], [-1.45, 3.97, 10.69], [-1.45, 1.45, 10.79], [-2.9, 2.64, 12.54], [-0.0, 0.11, 12.67], [-1.45, 1.28, 12.71], [-2.9, 4.16, 13.48], [-1.45, 4.11, 14.46], [-1.45, 1.41, 14.57], [-2.9, 1.36, 15.55], [-1.45, 4.23, 16.32], [-2.9, 5.41, 16.36], [-0.0, 2.88, 16.49], [-1.45, 4.06, 18.24], [-1.45, 1.53, 18.37], [-2.9, 2.71, 18.41], [-1.45, 5.59, 19.18], [-2.9, 5.54, 20.16], [-2.9, 2.83, 20.27], [-1.45, 2.78, 21.25], [-2.9, 0.05, 22.02], [-1.45, 1.23, 22.06], [-1.45, 4.31, 22.19], [-2.9, 5.48, 23.96], [-0.0, 2.97, 24.07], [-1.45, 4.14, 24.11], [-2.9, 1.41, 24.84], [-1.45, 1.37, 25.84], [-1.45, 4.25, 26.02], [-5.8, 4.17, 27.0], [-1.48, 1.43, 27.67], [-5.8, 2.6, 27.82], [-5.8, 0.13, 27.9], [-4.35, 1.14, 6.86], [-4.35, 4.31, 6.88], [-5.81, 5.53, 7.12], [-4.35, 2.72, 7.7], [-5.81, 2.7, 8.71], [-5.8, 5.56, 8.94], [-4.35, 5.52, 9.9], [-5.8, 2.8, 10.59], [-4.35, 3.97, 10.69], [-4.35, 1.45, 10.79], [-5.81, 2.64, 12.54], [-2.9, 0.11, 12.67], [-4.35, 1.28, 12.71], [0.0, 4.16, 13.48], [-4.35, 4.11, 14.46], [-4.35, 1.41, 14.57], [0.0, 1.36, 15.55], [-4.35, 4.23, 16.32], [0.0, 5.41, 16.36], [-2.9, 2.88, 16.49], [-4.35, 4.06, 18.24], [-4.35, 1.53, 18.37], [0.0, 2.71, 18.41], [-4.35, 5.59, 19.18], [0.0, 5.54, 20.16], [0.0, 2.83, 20.27], [-4.35, 2.78, 21.25], [0.0, 0.05, 22.02], [-4.35, 1.23, 22.06], [-4.35, 4.31, 22.19], [-0.0, 5.48, 23.95], [-2.9, 2.97, 24.08], [-4.35, 4.14, 24.11], [-0.01, 1.41, 24.84], [-4.36, 1.37, 25.81], [-4.36, 4.24, 26.01], [-2.91, 4.24, 27.0], [-4.32, 1.43, 27.61], [-2.91, 2.66, 27.82], [-2.92, 0.2, 27.85], [-3.23, 2.86, 53.62], [-4.55, 4.14, 52.15], [-4.84, 1.3, 52.46], [-1.91, 1.6, 52.15], [-1.63, 4.43, 52.46], [-0.33, 2.87, 50.81], [-3.23, 0.06, 50.8], [-1.78, 4.27, 49.34], [-1.78, 1.47, 49.26], [-4.68, 1.47, 49.34], [-4.68, 4.27, 49.26], [-3.23, 2.87, 47.8], [-0.33, 0.06, 47.8], [-4.68, 4.27, 46.29], [-4.68, 1.46, 46.29], [-1.78, 1.46, 46.29], [-1.78, 4.27, 46.29], [-0.33, 2.87, 44.79], [-3.23, 0.06, 44.79], [-1.78, 4.27, 43.28], [-1.78, 1.46, 43.28], [-4.68, 1.46, 43.28], [-4.68, 4.27, 43.28], [-3.23, 2.87, 41.77], [-0.33, 0.06, 41.77], [-4.68, 4.27, 40.27], [-4.68, 1.46, 40.27], [-1.78, 1.46, 40.27], [-1.78, 4.27, 40.27], [-0.33, 2.87, 38.76], [-3.23, 0.06, 38.76], [-1.78, 4.27, 37.26], [-1.78, 1.46, 37.26], [-4.68, 1.46, 37.26], [-4.68, 4.27, 37.26], [-3.23, 2.87, 35.75], [-0.33, 0.06, 35.75], [-4.69, 4.27, 34.22], [-4.68, 1.47, 34.28], [-1.77, 1.46, 34.22], [-1.79, 4.27, 34.28], [-0.33, 2.88, 32.75], [-3.23, 0.06, 32.73], [-1.63, 4.42, 31.38], [-1.95, 1.64, 31.12], [-4.85, 1.31, 31.42], [-4.52, 4.09, 31.09], [-0.3, 0.11, 29.85]], "relaxed_positions_A": [[-1.45, 1.14, 6.86], [-1.45, 4.31, 6.88], [-2.9, 5.53, 7.12], [-1.45, 2.72, 7.7], [-2.9, 2.7, 8.71], [-2.9, 5.56, 8.94], [-1.45, 5.52, 9.9], [-2.9, 2.8, 10.59], [-1.45, 3.97, 10.69], [-1.45, 1.45, 10.79], [-2.9, 2.64, 12.54], [0.0, 0.11, 12.67], [-1.45, 1.28, 12.71], [-2.9, 4.16, 13.48], [-1.45, 4.11, 14.46], [-1.45, 1.41, 14.57], [-2.9, 1.36, 15.55], [-1.45, 4.23, 16.32], [-2.9, 5.41, 16.36], [0.0, 2.88, 16.49], [-1.45, 4.06, 18.24], [-1.45, 1.53, 18.37], [-2.9, 2.71, 18.41], [-1.45, 5.59, 19.18], [-2.9, 5.54, 20.16], [-2.9, 2.83, 20.27], [-1.45, 2.78, 21.25], [-2.9, 0.05, 22.02], [-1.45, 1.23, 22.06], [-1.45, 4.31, 22.19], [-2.9, 5.49, 23.95], [-0.0, 2.97, 24.07], [-1.45, 4.14, 24.13], [-2.89, 1.41, 24.86], [-1.45, 1.37, 25.85], [-1.45, 4.24, 26.01], [-5.8, 4.18, 27.0], [-1.48, 1.43, 27.72], [-5.79, 2.61, 27.81], [-5.79, 0.14, 27.89], [-4.35, 1.14, 6.86], [-4.35, 4.31, 6.88], [-5.81, 5.53, 7.12], [-4.35, 2.72, 7.7], [-5.81, 2.7, 8.71], [-5.8, 5.56, 8.94], [-4.35, 5.52, 9.9], [-5.8, 2.8, 10.59], [-4.35, 3.97, 10.69], [-4.35, 1.45, 10.79], [-5.81, 2.64, 12.54], [-2.9, 0.11, 12.67], [-4.35, 1.28, 12.71], [0.0, 4.16, 13.48], [-4.35, 4.11, 14.46], [-4.35, 1.41, 14.57], [0.0, 1.36, 15.55], [-4.35, 4.23, 16.32], [0.0, 5.41, 16.36], [-2.9, 2.88, 16.49], [-4.35, 4.06, 18.24], [-4.35, 1.53, 18.37], [0.0, 2.71, 18.41], [-4.35, 5.59, 19.18], [0.0, 5.54, 20.16], [0.0, 2.83, 20.27], [-4.35, 2.78, 21.25], [0.0, 0.05, 22.02], [-4.35, 1.23, 22.06], [-4.35, 4.31, 22.19], [-0.0, 5.49, 23.95], [-2.9, 2.97, 24.07], [-4.35, 4.14, 24.13], [-0.01, 1.41, 24.86], [-4.36, 1.37, 25.81], [-4.35, 4.24, 26.0], [-2.9, 4.24, 27.01], [-4.33, 1.43, 27.62], [-2.91, 2.66, 27.82], [-2.92, 0.2, 27.85], [-3.24, 2.87, 53.69], [-4.55, 4.14, 52.21], [-4.85, 1.31, 52.52], [-1.92, 1.6, 52.21], [-1.63, 4.43, 52.52], [-0.33, 2.87, 50.88], [-3.23, 0.07, 50.87], [-1.79, 4.27, 49.4], [-1.78, 1.47, 49.33], [-4.68, 1.47, 49.4], [-4.69, 4.27, 49.33], [-3.23, 2.87, 47.86], [-0.33, 0.07, 47.86], [-4.69, 4.27, 46.36], [-4.69, 1.47, 46.36], [-1.78, 1.47, 46.36], [-1.78, 4.27, 46.36], [-0.33, 2.87, 44.85], [-3.23, 0.07, 44.85], [-1.78, 4.27, 43.35], [-1.78, 1.47, 43.35], [-4.69, 1.47, 43.35], [-4.69, 4.27, 43.35], [-3.23, 2.87, 41.84], [-0.33, 0.07, 41.84], [-4.69, 4.27, 40.33], [-4.69, 1.47, 40.33], [-1.78, 1.47, 40.33], [-1.78, 4.27, 40.33], [-0.33, 2.87, 38.83], [-3.23, 0.07, 38.83], [-1.78, 4.27, 37.32], [-1.78, 1.47, 37.32], [-4.69, 1.47, 37.32], [-4.69, 4.27, 37.32], [-3.23, 2.87, 35.81], [-0.33, 0.07, 35.81], [-4.7, 4.28, 34.29], [-4.68, 1.47, 34.33], [-1.77, 1.46, 34.29], [-1.79, 4.27, 34.33], [-0.34, 2.87, 32.82], [-3.23, 0.07, 32.8], [-1.65, 4.39, 31.4], [-1.92, 1.61, 31.17], [-4.82, 1.35, 31.41], [-4.56, 4.14, 31.19], [-0.3, 0.13, 29.83]], "largest_force_eV_per_A": 0.041}, "notes_on_the_results": {"warnings": ["Alone, the slab of TiNiSn has states deep in its gap, as a face that isn't fully reconstructed does. Its bare levels, the dipole and the work may therefore be far from a real surface's, and so may the line-up where the crystals hardly bond.", "The joined cell has next to no gap in r²SCAN, so the offsets depend on how the states there are filled."]}, "run_times": ["structure search with the learned potential PET-MAD and D3 (128 atoms): 305 s on 16 vCPUs (AMD EPYC).", "r²SCAN+rVV10 potentials and edges of a bulk crystal in our DFT code, 2 runs (3 to 10 atoms): 5 to 7 s each on 16 vCPUs (AMD EPYC, Intel Xeon).", "HSE06 band edges of a bulk crystal in our DFT code, 2 runs (3 to 10 atoms): 9 to 27 s each on 16 vCPUs (Intel Xeon).", "r²SCAN+rVV10 relaxation of a slab in our DFT code, 3 runs (48 to 128 atoms): 77 to 820 s each on 16 vCPUs (Intel Xeon).", "r²SCAN+rVV10 single point of a slab in our DFT code, 3 runs (48 to 128 atoms): 21 to 230 s each on 16 vCPUs (AMD EPYC, Intel Xeon)."]}